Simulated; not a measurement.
{"formula": "Y2MgHfO6", "space_group": "P2_1/c", "property": "infrared spectrum", "method": {"name": "r²SCAN, from the harmonic vibrations at Γ and the Born charges", "program": "dft", "known_error": "In our tests of r²SCAN on 200 measured infrared and Raman lines of 41 crystals, half of the frequencies were within 1.6% and nine in ten within 7%, soft ones worst, but no intensity was compared with a measurement."}, "notes": ["By symmetry, the optical modes are 12Ag + 12Bg, seen in Raman spectra alone; and 17Au + 16Bu, seen in infrared spectra alone.", "Only a few kinds of bond are examined in naming a mode's motion, so it may also stretch others.", "The lines are at their harmonic, transverse frequencies. Stability away from Γ wasn't calculated. Intensities are areas, averaged over directions and for a mole of the formula as it's written. A relative one has the largest as 100, and is null where symmetry forbids the line. Brackets give the direction of the field that is absorbed. Only the main shares of the kinetic energy are given.", "The values leave out spin–orbit coupling.", "The remaining notes are on the crystal's structure and ground state.", "The gap in r²SCAN is typically 20 to 30% too narrow, by our tests."], "caution": "Some of these results are doubtful; see the notes after them.", "structure": {"cell": {"a": 5.397, "b": 5.677, "c": 9.487, "beta": 123.67}, "sites": [["Y", "4e", 0.225, 0.0629, 0.7466], ["Mg", "2a", 0, 0, 0], ["Hf", "2d", 0.5, 0, 0.5], ["O", "4e", 0.1295, 0.1941, 0.4373], ["O", "4e", 0.2372, 0.6985, 0.4295], ["O", "4e", 0.3808, 0.0547, 0.2526]], "relaxed_in": "r²SCAN", "starting_structure": "a guess, made by putting other elements into a known structure and scaling its cell"}, "values": {"infrared_active_lines": 33, "strongest_line_cm-1": 420, "its_intensity_km_per_mol": 896, "total_intensity_km_per_mol": 8769, "highest_polar_longitudinal_frequency_cm-1": 687, "lines": [{"frequency_cm-1": 81, "symmetry": "Au (∥ b)", "relative_intensity": 0, "raman_active": false, "kinetic_energy": "Hf 51%, Y 29%, O 19%"}, {"frequency_cm-1": 103, "symmetry": "Bu (⊥ b)", "relative_intensity": 6, "raman_active": false, "kinetic_energy": "Hf 70%, Y 19%"}, {"frequency_cm-1": 119, "symmetry": "Au (∥ b)", "relative_intensity": 0, "raman_active": false, "kinetic_energy": "Y 71%, Hf 15%"}, {"frequency_cm-1": 136, "symmetry": "Ag", "relative_intensity": null, "raman_active": true, "kinetic_energy": "Y 81%, O 19%"}, {"frequency_cm-1": 136, "symmetry": "Bu (⊥ b)", "relative_intensity": 64, "raman_active": false, "kinetic_energy": "O 50%, Y 44%"}, {"frequency_cm-1": 139, "symmetry": "Bg", "relative_intensity": null, "raman_active": true, "kinetic_energy": "Y 70%, O 30%"}, {"frequency_cm-1": 149, "symmetry": "Ag", "relative_intensity": null, "raman_active": true, "kinetic_energy": "Y 96%"}, {"frequency_cm-1": 149, "symmetry": "Au (∥ b)", "relative_intensity": 0, "raman_active": false, "kinetic_energy": "Hf 78%"}, {"frequency_cm-1": 159, "symmetry": "Bg", "relative_intensity": null, "raman_active": true, "kinetic_energy": "Y 83%, O 17%"}, {"frequency_cm-1": 160, "symmetry": "Ag", "relative_intensity": null, "raman_active": true, "kinetic_energy": "Y 58%, O 42%"}, {"frequency_cm-1": 169, "symmetry": "Bu (⊥ b)", "relative_intensity": 7, "raman_active": false, "kinetic_energy": "Y 46%, Hf 39%"}, {"frequency_cm-1": 175, "symmetry": "Au (∥ b)", "relative_intensity": 5, "raman_active": false, "kinetic_energy": "Y 41%, Hf 31%, O 22%"}, {"frequency_cm-1": 186, "symmetry": "Bu (⊥ b)", "relative_intensity": 43, "raman_active": false, "kinetic_energy": "Y 51%, Hf 24%, O 23%"}, {"frequency_cm-1": 202, "symmetry": "Au (∥ b)", "relative_intensity": 15, "raman_active": false, "kinetic_energy": "Y 53%, O 24%, Hf 18%"}, {"frequency_cm-1": 214, "symmetry": "Bg", "relative_intensity": null, "raman_active": true, "kinetic_energy": "Y 94%"}, {"frequency_cm-1": 220, "symmetry": "Au (∥ b)", "relative_intensity": 30, "raman_active": false, "kinetic_energy": "O 48%, Hf 26%, Mg 16%"}, {"frequency_cm-1": 241, "symmetry": "Bg", "relative_intensity": null, "raman_active": true, "kinetic_energy": "O 74%, Y 26%"}, {"frequency_cm-1": 247, "symmetry": "Bu (⊥ b)", "relative_intensity": 93, "raman_active": false, "kinetic_energy": "O 54%, Hf 33%"}, {"frequency_cm-1": 257, "symmetry": "Bu (⊥ b)", "relative_intensity": 59, "raman_active": false, "kinetic_energy": "O 35%, Hf 32%, Mg 17%"}, {"frequency_cm-1": 259, "symmetry": "Au (∥ b)", "relative_intensity": 25, "raman_active": false, "kinetic_energy": "O 40%, Mg 38%"}, {"frequency_cm-1": 271, "symmetry": "Ag", "relative_intensity": null, "raman_active": true, "kinetic_energy": "O 58%, Y 42%"}, {"frequency_cm-1": 282, "symmetry": "Bu (⊥ b)", "relative_intensity": 28, "raman_active": false, "kinetic_energy": "Mg 70%, O 18%", "motion": "stretches Mg–O"}, {"frequency_cm-1": 285, "symmetry": "Au (∥ b)", "relative_intensity": 80, "raman_active": false, "kinetic_energy": "O 61%, Mg 24%"}, {"frequency_cm-1": 301, "symmetry": "Au (∥ b)", "relative_intensity": 2, "raman_active": false, "kinetic_energy": "O 68%, Mg 24%"}, {"frequency_cm-1": 304, "symmetry": "Ag", "relative_intensity": null, "raman_active": true, "kinetic_energy": "O 87%"}, {"frequency_cm-1": 312, "symmetry": "Bg", "relative_intensity": null, "raman_active": true, "kinetic_energy": "O 95%"}, {"frequency_cm-1": 329, "symmetry": "Ag", "relative_intensity": null, "raman_active": true, "kinetic_energy": "O 94%"}, {"frequency_cm-1": 329, "symmetry": "Bg", "relative_intensity": null, "raman_active": true, "kinetic_energy": "O 92%"}, {"frequency_cm-1": 337, "symmetry": "Bu (⊥ b)", "relative_intensity": 50, "raman_active": false, "kinetic_energy": "O 50%, Mg 29%, Y 16%"}, {"frequency_cm-1": 351, "symmetry": "Bu (⊥ b)", "relative_intensity": 29, "raman_active": false, "kinetic_energy": "O 86%"}, {"frequency_cm-1": 351, "symmetry": "Au (∥ b)", "relative_intensity": 15, "raman_active": false, "kinetic_energy": "O 63%, Mg 32%"}, {"frequency_cm-1": 370, "symmetry": "Au (∥ b)", "relative_intensity": 19, "raman_active": false, "kinetic_energy": "Mg 58%, O 21%, Y 16%"}, {"frequency_cm-1": 374, "symmetry": "Bu (⊥ b)", "relative_intensity": 41, "raman_active": false, "kinetic_energy": "Mg 57%, O 31%"}, {"frequency_cm-1": 384, "symmetry": "Au (∥ b)", "relative_intensity": 7, "raman_active": false, "kinetic_energy": "Mg 54%, O 42%", "motion": "stretches Mg–O"}, {"frequency_cm-1": 388, "symmetry": "Bu (⊥ b)", "relative_intensity": 81, "raman_active": false, "kinetic_energy": "O 49%, Mg 44%", "motion": "stretches Mg–O"}, {"frequency_cm-1": 410, "symmetry": "Bg", "relative_intensity": null, "raman_active": true, "kinetic_energy": "O 92%"}, {"frequency_cm-1": 419, "symmetry": "Bu (⊥ b)", "relative_intensity": 72, "raman_active": false, "kinetic_energy": "O 59%, Mg 37%", "motion": "stretches Mg–O"}, {"frequency_cm-1": 420, "symmetry": "Au (∥ b)", "relative_intensity": 100, "raman_active": false, "kinetic_energy": "O 86%"}, {"frequency_cm-1": 425, "symmetry": "Ag", "relative_intensity": null, "raman_active": true, "kinetic_energy": "O 97%"}, {"frequency_cm-1": 440, "symmetry": "Ag", "relative_intensity": null, "raman_active": true, "kinetic_energy": "O 100%"}, {"frequency_cm-1": 459, "symmetry": "Ag", "relative_intensity": null, "raman_active": true, "kinetic_energy": "O 100%"}, {"frequency_cm-1": 466, "symmetry": "Bg", "relative_intensity": null, "raman_active": true, "kinetic_energy": "O 99%"}, {"frequency_cm-1": 467, "symmetry": "Au (∥ b)", "relative_intensity": 0, "raman_active": false, "kinetic_energy": "O 86%", "motion": "stretches Mg–O and Hf–O"}, {"frequency_cm-1": 503, "symmetry": "Bu (⊥ b)", "relative_intensity": 28, "raman_active": false, "kinetic_energy": "O 98%", "motion": "stretches Hf–O"}, {"frequency_cm-1": 510, "symmetry": "Bu (⊥ b)", "relative_intensity": 3, "raman_active": false, "kinetic_energy": "O 95%"}, {"frequency_cm-1": 513, "symmetry": "Bg", "relative_intensity": null, "raman_active": true, "kinetic_energy": "O 99%"}, {"frequency_cm-1": 517, "symmetry": "Ag", "relative_intensity": null, "raman_active": true, "kinetic_energy": "O 100%", "motion": "stretches Hf–O"}, {"frequency_cm-1": 518, "symmetry": "Bu (⊥ b)", "relative_intensity": 4, "raman_active": false, "kinetic_energy": "O 97%", "motion": "stretches Hf–O"}, {"frequency_cm-1": 525, "symmetry": "Au (∥ b)", "relative_intensity": 21, "raman_active": false, "kinetic_energy": "O 96%", "motion": "stretches Hf–O"}, {"frequency_cm-1": 539, "symmetry": "Ag", "relative_intensity": null, "raman_active": true, "kinetic_energy": "O 100%", "motion": "stretches Hf–O"}, {"frequency_cm-1": 542, "symmetry": "Au (∥ b)", "relative_intensity": 15, "raman_active": false, "kinetic_energy": "O 93%", "motion": "stretches Mg–O and Hf–O"}, {"frequency_cm-1": 563, "symmetry": "Bg", "relative_intensity": null, "raman_active": true, "kinetic_energy": "O 100%"}, {"frequency_cm-1": 571, "symmetry": "Bu (⊥ b)", "relative_intensity": 30, "raman_active": false, "kinetic_energy": "O 97%", "motion": "stretches Hf–O and Mg–O"}, {"frequency_cm-1": 576, "symmetry": "Au (∥ b)", "relative_intensity": 6, "raman_active": false, "kinetic_energy": "O 90%", "motion": "stretches Hf–O"}, {"frequency_cm-1": 612, "symmetry": "Bg", "relative_intensity": null, "raman_active": true, "kinetic_energy": "O 96%", "motion": "stretches Hf–O and Mg–O"}, {"frequency_cm-1": 693, "symmetry": "Ag", "relative_intensity": null, "raman_active": true, "kinetic_energy": "O 100%", "motion": "stretches Hf–O"}, {"frequency_cm-1": 696, "symmetry": "Bg", "relative_intensity": null, "raman_active": true, "kinetic_energy": "O 99%", "motion": "stretches Hf–O"}]}, "ground_state": {"method": "r²SCAN", "program": "dft", "energy_above_hull_meV_per_atom": 37, "magnetic_order": "none"}, "notes_on_the_results": {"notes": ["The second strongest line, at 247 cm⁻¹, is 93% as strong as the strongest, so a small error could make them change places.", "The Born charges, as means over directions and each element's atoms, are 3.79 for Y, 2.25 for Mg, 4.80 for Hf and −2.44 for O. A line's dipole needn't follow from the mean Born charges, since their principal values run from −3.30 to −1.73 for O."]}, "run_times": {"this_property": ["r²SCAN DFPT Γ-point phonons, permittivity and Born charges with their ground state (20 atoms, 36 k-points, further k-points of its own for the field's response): 95 s on 16 vCPUs (Intel Xeon)."]}}